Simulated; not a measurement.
{"property": "segregation of a dopant, solute or vacancy to a planar fault", "host": "Si", "host_structure": "diamond-cubic", "fault": "extrinsic stacking fault on (1 1 1)", "guest": "B on a site of Si, neutral, with its carrier, as in a heavily doped crystal", "series": ["Guests on sites of Si at the extrinsic stacking fault on (1 1 1) in diamond-cubic Si"], "definition": "A segregation energy is that of the cell with the guest at a site, less that with it at the reference, 14.5 Å from the fault's middle. A negative one means that the fault binds the guest. The record is for this charge alone, which needn't be the stable one. The dopant's carrier stays in the cell, at 2.1×10²⁰ per cm³, so a shallow one stands for a heavily doped crystal, and not for a lone neutral dopant.", "method": "r²SCAN in VASP 6.6.1, with plane waves and PAW, in a fixed periodic cell of 240 sites, in which the faults lie 31 Å apart and the guest 13.3 Å from its images. The learned potential PET-MAD, which knows no charge, relaxed 24 starts, with the guest or its neighbours pushed off each site. r²SCAN relaxed every atom, from each ideal site, shaken and without symmetry. It took the PAW files Si and B, and our own optimiser moved the atoms. Any Bader charges are critic2's, on VASP's grid, and any moments are within the PAW spheres. The plane waves had a cutoff of 400 eV, with Gaussian smearing of 0.05 eV, and energies are taken to zero width. It was relaxed on 3×3×1 k-points, and its energy is on 5×5×2. Each final structure was run with and without spin, on the coarser mesh, unless it had closed shells and a gap of over 0.4 eV, and the lower state kept. HSE06 and PBEsol repeated the main sites as single points on r²SCAN's structures, at 400 and 400 eV. The structures were scaled by 0.999 for PBEsol, which brings the pure host to that functional's own volume. HSE06 began from r²SCAN's spin, at the one k-point (¼, ¼, ¼) and with a coarser grid for the orbitals, and its energies add r²SCAN's change from those to its own mesh and grid. There is no spin–orbit coupling, and no vibration or temperature. Neighbours are listed out to 2.87 Å, or to 1.22 times the nearest one's distance if that is more. The clean fault's and the perfect crystal's values are from smaller cells, with their own meshes and cutoffs.", "known_errors": "No segregation energy has been checked against a measurement. Wider or longer cells moved ten guests' energies by 0.003 eV (3%) on average, and at most by 0.019. A search with about three times the starts, and harder shakes, changed one of 32 cases drawn at random by over 0.01 eV: an interstitial H, by 0.08. None of those guests had a lone pair. Any checks and tests that are quoted were made in another program, our DFT code, on like cells. On 33 cases in semiconductors, the two programs' segregation energies differed on average by 0.005 eV (2%) in r²SCAN and 0.004 (2%) in HSE06, and at most by 0.04 of 1.5 eV.", "doubts": ["Some of these results are doubtful; see the notes after them."], "segregation_energy_on_the_site_nearest_the_fault's_middle_eV": {"r2SCAN": -0.039, "HSE06": -0.049, "PBEsol": -0.039}, "agreement": "The methods agree on the sign. They span 0.01, or 24% of their mean size.", "sites": [{"height_ang": -1.18, "segregation_energy_eV": {"r2SCAN": -0.039, "HSE06": -0.049, "PBEsol": -0.039}, "r2SCAN": {"without_the_guest": {"stacking": "cubic", "neighbours_ang": "4 Si at 2.355"}, "neighbours_ang": "1 Si at 2.075, 3 Si at 2.087", "move_off_the_site_ang": 0.01, "bader_charge_e": -1.2, "segregation_on_the_coarser_mesh_eV": -0.014}}, {"height_ang": -1.96, "segregation_energy_eV": {"r2SCAN": -0.007, "HSE06": -0.021, "PBEsol": -0.011}, "r2SCAN": {"without_the_guest": {"stacking": "hexagonal", "neighbours_ang": "3 Si at 2.356, 1 Si at 2.374"}, "neighbours_ang": "3 Si at 2.086, 1 Si at 2.099", "move_off_the_site_ang": 0.0, "bader_charge_e": -1.2, "segregation_on_the_coarser_mesh_eV": 0.017}}, {"height_ang": -4.34, "segregation_energy_eV": {"r2SCAN": 0.004}, "r2SCAN": {"without_the_guest": {"stacking": "hexagonal", "neighbours_ang": "3 Si at 2.357, 1 Si at 2.374"}, "neighbours_ang": "3 Si at 2.086, 1 Si at 2.099", "move_off_the_site_ang": 0.0, "bader_charge_e": -1.1, "segregation_on_the_coarser_mesh_eV": 0.027}}, {"height_ang": -5.13, "segregation_energy_eV": {"r2SCAN": -0.027}, "r2SCAN": {"without_the_guest": {"stacking": "cubic", "neighbours_ang": "4 Si at 2.356"}, "neighbours_ang": "1 Si at 2.075, 3 Si at 2.087", "move_off_the_site_ang": 0.0, "bader_charge_e": -1.2, "segregation_on_the_coarser_mesh_eV": -0.007}}, {"height_ang": -13.76, "segregation_energy_eV": {"r2SCAN": -0.001}, "r2SCAN": {"without_the_guest": {"stacking": "cubic", "neighbours_ang": "4 Si at 2.355"}, "neighbours_ang": "1 Si at 2.078, 3 Si at 2.087", "move_off_the_site_ang": 0.0, "bader_charge_e": -1.2, "segregation_on_the_coarser_mesh_eV": 0.0}}, {"height_ang": 14.54, "role": "the reference", "stands_at_eV": 0.0, "r2SCAN": {"without_the_guest": {"stacking": "cubic", "neighbours_ang": "4 Si at 2.355"}, "neighbours_ang": "1 Si at 2.078, 3 Si at 2.086", "move_off_the_site_ang": 0.0, "bader_charge_e": -1.2}}], "relaxation_volume_at_the_reference_from_the_cell's_pressure_r2SCAN_ang3": -18.6, "clean_fault_r2SCAN": {"energy_mJ_per_m2": 42.3, "expansion_along_the_normal_ang": 0.036, "volume_for_each_site_ang3": 20.15}, "perfect_crystal_r2SCAN": {"space_group": "Fd-3m (227)", "unstrained_cell_to_which_the_indices_refer": {"a_ang": 5.44, "b_ang": 5.44, "c_ang": 5.44, "alpha": 90.0, "beta": 90.0, "gamma": 90.0}, "bulk_modulus_at_fixed_shape_and_sites_GPa": 98, "unstrained_gap_on_its_own_denser_mesh_eV": 0.78}, "structures_r2SCAN": {"about": "The atoms are those nearest the guest, in Å from it, with z along the fault's normal.", "cell_ang": [[11.54, -6.663, 0.0], [0.0, 13.325, 0.0], [0.0, 0.0, 31.444]], "at_a_height_of_-1.18_ang": ["B 0.000 0.000 0.000", "Si 0.000 -0.001 2.075", "Si -1.701 -0.984 -0.702", "Si 1.702 -0.983 -0.702", "Si 0.001 1.965 -0.703", "Si 1.874 1.081 3.078", "Si 0.000 -2.166 3.079", "Si -1.875 1.082 3.079", "Si -3.772 -0.012 -0.013", "Si -1.876 3.272 -0.013", "Si 1.878 3.273 -0.013", "Si 3.773 -0.012 -0.013", "Si 1.897 -3.263 -0.014", "Si -1.896 -3.264 -0.013", "Si -1.891 -1.093 -3.091", "Si 0.000 2.183 -3.092", "Si 1.892 -1.093 -3.092", "Si 0.000 -0.001 -3.967"], "at_the_reference": ["B 0.000 0.000 0.000", "Si 0.000 -0.001 2.078", "Si 1.704 0.983 -0.696", "Si 0.000 -1.967 -0.695", "Si -1.704 0.983 -0.695", "Si 0.000 2.163 3.078", "Si 1.875 -1.083 3.078", "Si -1.875 -1.083 3.079", "Si 0.001 -2.189 -3.065", "Si -1.895 1.094 -3.065", "Si 1.896 1.094 -3.066", "Si 1.897 3.262 -0.011", "Si 3.774 0.011 -0.012", "Si -1.877 -3.275 -0.012", "Si -3.774 0.011 -0.012", "Si -1.897 3.262 -0.012", "Si 1.877 -3.274 -0.012"]}, "notes_on_the_results": {"doubts": ["In HSE06 a structure had a closed gap at its one k-point."]}, "run_times": ["r²SCAN relaxation of the perfect crystal, in VASP (2 atoms): 40 s on 16 vCPUs (AMD EPYC).", "r²SCAN relaxation of a fault, with single points of it and of the perfect crystal, in VASP (20 atoms): 206 s on 32 vCPUs (AMD EPYC).", "a search of a guest's sites and forms on the learned potential PET-MAD (240 atoms): 95 s on 16 vCPUs (Intel Xeon).", "r²SCAN runs of the wide cell without a guest, in VASP, 2 runs (240 atoms): 2,102 to 6,379 s each on 32 vCPUs (AMD EPYC, Intel Xeon).", "r²SCAN relaxation and single point of a guest at one site, in VASP, 6 runs (240 atoms): 13,821 to 29,414 s each on 32 vCPUs (AMD EPYC, Intel Xeon).", "HSE06 single points on r²SCAN's structures, in VASP, 3 runs (240 atoms): 2,653 to 4,237 s each on 32 vCPUs (AMD EPYC).", "PBEsol search for the perfect crystal's volume, in VASP (2 atoms): 10 s on 16 vCPUs (Intel Xeon).", "PBEsol single points on r²SCAN's structures, in VASP, 3 runs (240 atoms): 8,105 to 9,686 s each on 32 vCPUs (AMD EPYC)."]}